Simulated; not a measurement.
{"formula": "FrHCl6", "space_group": "C2/m", "property": "effective masses", "method": {"name": "r²SCAN+rVV10 without spin–orbit coupling or phonons, as the bare bands' conductivity masses, averaged over each edge's carriers at 300 K", "program": "The DFT code and BoltzTraP2 26.3.1"}, "notes": ["The layers lie in the ab plane.", "A carrier's mass is the harmonic mean over directions.", "The distance to the next band is the least at one k-point, among the states within 0.1 eV of the edge.", "Values are capped at 50 mₑ. A heavier mass is only rough, and the interpolation's noise can make it far too light.", "Coordinates of k are in the reciprocal axes of the conventional cell.", "The remaining notes are on the crystal's structure and ground state.", "Nearly all the compounds of Fr from which the hull is built are copies of like elements' compounds, so a missing competing phase is likelier than usual.", "The gap of a halide in r²SCAN+rVV10 is typically 25 to 35% too narrow, by our tests."], "caution": "Some of these results are doubtful; see the notes after them.", "values": {"electron_mass_mₑ": 6.2, "electron_masses_by_direction_mₑ": {"at 14° from [10−1]": 2.3, "at 19° from [101]": 27, "along b": "over 50"}, "electron_mass_within_layers_mₑ": 5.4, "electron_density_of_states_mass_mₑ": 14, "effective_density_of_conduction_states_at_300_K_per_cm3": 1.3e+21, "conduction_bottom_at": "near k = (0.45, 0.03, −0.39)", "distance_to_the_next_conduction_band_eV": 1.05, "hole_mass_mₑ": 6.4, "hole_masses_by_direction_mₑ": {"at 5° from a": 3.3, "at 5° from the normal to the ab plane": 9.5, "along b": 16}, "hole_mass_within_layers_mₑ": 5.5, "hole_density_of_states_mass_mₑ": 14, "effective_density_of_valence_states_at_300_K_per_cm3": 1.3e+21, "valence_top_at": "near k = (0.62, 0.03, 0.17)", "distance_to_the_next_valence_band_eV": 0.0}, "structure": {"cell": {"a": 8.732, "b": 6.477, "c": 7.975, "beta": 94.79}, "sites": [["Fr", "2a", 0, 0, 0], ["H", "2b", 0, 0.5, 0], ["Cl", "4i", 0.1619, 0, 0.4404], ["Cl", "4i", 0.3582, 0, 0.3178], ["Cl", "4i", 0.3758, 0, 0.8487]], "relaxed_in": "r²SCAN+rVV10", "starting_structure": "a guess, made by putting other elements into another crystal's structure, with its cell estimated from like compounds, by learned potentials and a fit to DFT's volumes"}, "ground_state": {"method": "r²SCAN+rVV10", "program": "dft", "energy_above_hull_meV_per_atom": 27, "magnetic_order": "none"}, "notes_on_the_results": {"notes": ["Electrons, whose edge lies at a point near k = (0.45, 0.03, −0.39): 2.31 mₑ at 14° from [10−1], 27.2 at 19° from [101] and 73 along b, with a harmonic mean of 6.21. Within the layers the mass runs from 2.82 mₑ along a to 73 along b, with a harmonic mean of 5.43, or 5.34 with the heavier counted as 50. Their density-of-states mass, with all bands and valleys, is 13.9 mₑ. At the edge's own wavevector, the next band lies 1.28 eV higher. Among the states within 0.1 eV of the edge, that vertical distance falls to about 1.05 eV.", "The remaining notes are on the crystal's structure and ground state.", "The crystal's relaxation began in space group P-1 with 8 atoms in the primitive cell, and ended within 0.03 Å of the higher symmetry of space group C2/m."], "on_the_method": {"known_error": "We have no test on bands as narrow as its electrons' and holes', whose masses depend strongly on the functional, and whose real carriers often hop as small polarons."}}, "run_times": {"this_property": ["r²SCAN+rVV10 single point with band energies, 5 runs (8 atoms, 48 k-points): from 15 s to 19 s (both of those: bands at 320 k-points) on 16 vCPUs (Intel Xeon), summing to 85 s.", "r²SCAN+rVV10 single point with band energies (8 atoms, 48 k-points, bands at 2 k-points): 29 s on 4 vCPUs (Intel Xeon).", "BoltzTraP2, band interpolation and Boltzmann transport (8 atoms, 5 bands, 658 irreducible k-points): 10 s on 4 vCPUs (AMD EPYC).", "Together these used 25 vCPU-minutes."]}}